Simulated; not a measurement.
{"property": "segregation of a dopant, solute or vacancy to a planar fault", "host": "GaN", "host_structure": "wurtzite", "fault": "extrinsic stacking fault on (0 0 0 1)", "guest": "Ti on a site of Ga, at a charge of +1", "series": ["Guests on sites of Ga at the extrinsic stacking fault on (0 0 0 1) in wurtzite GaN"], "definition": "A segregation energy is that of the cell with the guest at a site, less that with it at the reference, 13.9 Å from the fault's middle. A negative one means that the fault binds the guest. The cell has a uniform background of opposite charge, and no free carriers. The record is for this charge alone, which needn't be the stable one. The fault is polar: in r²SCAN an electron's potential energy steps by −0.287 eV across it, as the height rises towards the cation face. So a positive guest lies 0.287 eV higher anywhere above the fault, until free carriers screen the step. Its energies are shifted to count from the crystal on the other side, with the repeated cell's own field taken out. Every method takes r²SCAN's step, so they agree more than they otherwise would.", "method": "r²SCAN, with plane waves and PAW, in a fixed periodic cell of 264 sites, in which the faults lie 29 Å apart and the guest 11.0 Å from its images. The learned potential PET-MAD, which knows no charge, relaxed 24 starts, with the guest or its neighbours pushed off each site. r²SCAN relaxed every atom, from each ideal site, shaken and without symmetry. The plane waves faded out smoothly about a cutoff of 510 eV, with Gaussian smearing of 0.01 eV, and energies are taken to zero width. The k-mesh was 2×2×1, shifted off Γ. The DFT code's search for lower electronic states ran on each final structure, and included magnetic ones. HSE06 and PBEsol repeated the main sites as single points on r²SCAN's structures, at 480 and 480 eV. The structures were scaled by 1.000 for PBEsol, which brings the pure host to that functional's own volume. There is no spin–orbit coupling, and no vibration or temperature. Neighbours are listed out to 2.37 Å, or to 1.22 times the nearest one's distance if that is more.", "known_errors": "No segregation energy has been checked against a measurement. Wider or longer cells moved ten guests' energies by 0.003 eV (3%) on average, and at most by 0.019. A search with about three times the starts, and harder shakes, changed one of 32 cases drawn at random by over 0.01 eV: an interstitial H, by 0.08. None of those guests had a lone pair.", "segregation_energy_on_the_site_nearest_the_fault's_middle_eV": {"r2SCAN": 0.165, "HSE06": 0.155, "PBEsol": 0.165}, "agreement": "The methods agree on the sign. They span 0.01, or 6% of their mean size.", "lowest_site_near_the_fault": {"height_ang": -3.57, "segregation_energy_eV": {"r2SCAN": 0.044, "HSE06": 0.034, "PBEsol": 0.053}}, "sites": [{"height_ang": -0.98, "segregation_energy_eV": {"r2SCAN": 0.165, "HSE06": 0.155, "PBEsol": 0.165}, "r2SCAN": {"without_the_guest": {"stacking": "cubic", "neighbours_ang": "3 N at 1.947, 1 N at 1.953", "bader_charge_e": 1.66}, "neighbours_ang": "3 N at 1.926, 1 N at 1.931", "move_off_the_site_ang": 0.0, "bader_charge_e": 2.04, "gap_on_a_mesh_that_misses_the_band_edges_eV": 2.71}}, {"height_ang": 1.62, "segregation_energy_eV": {"r2SCAN": 0.253, "HSE06": 0.251, "PBEsol": 0.247}, "r2SCAN": {"without_the_guest": {"stacking": "cubic", "neighbours_ang": "3 N at 1.947, 1 N at 1.953", "bader_charge_e": 1.66}, "neighbours_ang": "4 N at 1.927", "move_off_the_site_ang": 0.0, "bader_charge_e": 2.04, "gap_on_a_mesh_that_misses_the_band_edges_eV": 2.65}}, {"height_ang": -3.57, "segregation_energy_eV": {"r2SCAN": 0.044, "HSE06": 0.034, "PBEsol": 0.053}, "r2SCAN": {"without_the_guest": {"stacking": "cubic", "neighbours_ang": "3 N at 1.946, 1 N at 1.954", "bader_charge_e": 1.66}, "neighbours_ang": "3 N at 1.927, 1 N at 1.936", "move_off_the_site_ang": 0.03, "bader_charge_e": 2.05, "gap_on_a_mesh_that_misses_the_band_edges_eV": 2.77}}, {"height_ang": 4.21, "segregation_energy_eV": {"r2SCAN": 0.315}, "r2SCAN": {"without_the_guest": {"stacking": "hexagonal", "neighbours_ang": "4 N at 1.949", "bader_charge_e": 1.66}, "neighbours_ang": "1 N at 1.921, 3 N at 1.928", "move_off_the_site_ang": 0.0, "bader_charge_e": 2.05, "gap_on_a_mesh_that_misses_the_band_edges_eV": 2.6}}, {"height_ang": 11.99, "segregation_energy_eV": {"r2SCAN": 0.287}, "r2SCAN": {"without_the_guest": {"stacking": "hexagonal", "neighbours_ang": "4 N at 1.948", "bader_charge_e": 1.67}, "neighbours_ang": "4 N at 1.929", "move_off_the_site_ang": 0.03, "bader_charge_e": 2.05, "gap_on_a_mesh_that_misses_the_band_edges_eV": 2.68}}, {"height_ang": -13.94, "role": "the reference", "stands_at_eV": 0.0, "r2SCAN": {"without_the_guest": {"stacking": "hexagonal", "neighbours_ang": "4 N at 1.948", "bader_charge_e": 1.67}, "neighbours_ang": "4 N at 1.929", "move_off_the_site_ang": 0.03, "bader_charge_e": 2.05, "gap_on_a_mesh_that_misses_the_band_edges_eV": 2.74}}], "clean_fault_r2SCAN": {"energy_mJ_per_m2": 78.7, "expansion_along_the_normal_ang": 0.013, "volume_for_each_site_ang3": 11.38}, "perfect_crystal_r2SCAN": {"space_group": "P6_3mc (186)", "unstrained_cell_to_which_the_indices_refer": {"a_ang": 3.184, "b_ang": 3.184, "c_ang": 5.184, "alpha": 90.0, "beta": 90.0, "gamma": 120.0}, "bulk_modulus_at_fixed_shape_and_sites_GPa": 197, "unstrained_gap_eV": 2.37}, "structures_r2SCAN": {"about": "The atoms are those nearest the guest, in Å from it, with z along the fault's normal.", "cell_ang": [[9.551, -5.514, 0.0], [0.0, 11.029, 0.0], [0.0, 0.0, 28.526]], "at_a_height_of_-0.98_ang": ["Ti 0.000 0.000 0.000", "N -1.575 -0.909 -0.634", "N 0.000 1.818 -0.634", "N 1.575 -0.909 -0.634", "N 0.000 0.000 1.931", "Ga 1.616 2.772 0.010", "Ga 3.209 0.013 0.010", "Ga -1.593 -2.785 0.010", "Ga 1.593 -2.785 0.010", "Ga -3.209 0.013 0.010", "Ga -1.615 2.772 0.010", "Ga 1.615 0.932 2.615", "Ga 0.000 -1.865 2.615", "Ga -1.615 0.932 2.615", "Ga -1.594 -0.921 -2.633", "Ga 0.000 1.841 -2.633", "Ga 1.594 -0.920 -2.633"], "at_the_reference": ["Ti 0.000 0.000 0.000", "N 0.000 0.000 1.927", "N -1.585 -0.915 -0.612", "N 1.585 -0.915 -0.612", "N 0.000 1.830 -0.612", "Ga -1.602 -0.925 -2.603", "Ga 1.601 -0.924 -2.603", "Ga 0.000 1.849 -2.603", "N 0.000 0.000 -3.199", "Ga 1.616 2.776 0.032", "Ga 3.212 0.012 0.032", "Ga -1.596 -2.787 0.032", "Ga 1.596 -2.787 0.032", "Ga -3.212 0.012 0.032", "Ga -1.616 2.776 0.031", "Ga -1.614 -0.932 2.628", "Ga 1.614 -0.932 2.628", "Ga 0.000 1.864 2.627"]}, "run_times": ["r²SCAN relaxation of the perfect crystal, in the DFT code (4 atoms): 12 s on 8 vCPUs (AMD EPYC).", "r²SCAN relaxation of a fault, with single points of it and of the perfect crystal, in the DFT code, 2 runs (22 to 42 atoms): 70 to 102 s each on 16 vCPUs (AMD EPYC).", "a search of a guest's sites and forms on the learned potential PET-MAD (264 atoms): 143 s on 16 vCPUs (AMD EPYC).", "r²SCAN runs of the wide cell without a guest, in the DFT code, 2 runs (264 atoms): 35 to 280 s each on 16 vCPUs (AMD EPYC, Intel Xeon).", "r²SCAN relaxation and single point of a guest at one site, in the DFT code, 6 runs (264 atoms): 658 to 1,801 s each on 16 vCPUs (AMD EPYC, Intel Xeon).", "HSE06 single points on r²SCAN's structures, in the DFT code (264 atoms): 119 s on one H100.", "PBEsol search for the perfect crystal's volume, in the DFT code (4 atoms): 4 s on 8 vCPUs (AMD EPYC).", "PBEsol single points on r²SCAN's structures, in the DFT code, 4 runs (264 atoms): 236 to 702 s each on 16 vCPUs (AMD EPYC, Intel Xeon)."]}